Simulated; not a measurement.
{"series": "On chlorinated monoclinic HfO₂(-111), with 9.2 Cl per nm², one Hf atom takes 1 of a neutral base", "what_changes": "the ligand", "about": "These values are gathered from the members' own records, and the series may have further members that aren't given here. A pair of members is compared in the methods that have both. The methods disagree on it if two put it in opposite orders, each by more than any stated margin, and it's otherwise too close to tell if one is within that margin. Signs are counted likewise. A percentage is null where the mean size is within the margin. Agreement between methods doesn't show that they're right.", "quantities": [{"quantity": "the energy to take up the last ligand, in eV", "methods_and_checks": ["A model of a step in thermal atomic layer etching. Materials and reagents are varied systematically, so this pair needn't be a known or workable etch. Each value is the energy of its equation's right side less the left, so a large positive one is a very unfavourable step. What isn't in square brackets is a gas. Each gas is the one written molecule, though some would condense or form dimers, as those of Al and Ga do strongly. Plane-wave PAW DFT, with no zero-point terms. Learned potentials proposed the structures, r²SCAN+rVV10 converged them, and any other method is a single point on those. RPBE has no dispersion term, so can put a state that dispersion binds, as it does a large adsorbed molecule, far too high. This sort of step hasn't been checked against measurements on surfaces. With two or more ligands on the atom, one search alone can miss a far lower form. "], "members": [{"member": "CH₃CN", "note": "[surface] + CH₃CN → [Hf with 1 CH₃CN]. It starts from a rebuilt surface, 0.76 eV below the prepared one in r²SCAN+rVV10, in which the Hf atom has already come out onto the surface, 3.2 Å from its site, and has 5 Cl and 1 O as neighbours. Some O and Cl have also changed sites. Its own record lists a doubt.", "r²SCAN+rVV10": -0.66, "HSE06-D3(BJ)": -0.62, "rev-vdW-DF2": -0.56, "RPBE": 0.04, "ωB97M-V": -0.68}, {"member": "CNCH₃", "note": "[surface] + CNCH₃ → [Hf with 1 CNCH₃]. It starts from a rebuilt surface, 0.76 eV below the prepared one in r²SCAN+rVV10, in which the Hf atom has already come out onto the surface, 3.2 Å from its site, and has 5 Cl and 1 O as neighbours. Some O and Cl have also changed sites. Its own record lists a doubt.", "r²SCAN+rVV10": -0.7, "HSE06-D3(BJ)": -0.67, "rev-vdW-DF2": -0.65, "ωB97M-V": -0.66}, {"member": "CO", "note": "[surface] + CO → [Hf with 1 CO]. It starts from a rebuilt surface, 0.76 eV below the prepared one in r²SCAN+rVV10, in which the Hf atom has already come out onto the surface, 3.2 Å from its site, and has 5 Cl and 1 O as neighbours. Some O and Cl have also changed sites. Its own record lists a doubt.", "r²SCAN+rVV10": -0.06, "HSE06-D3(BJ)": -0.03, "rev-vdW-DF2": -0.04, "ωB97M-V": 0.08}, {"member": "DME", "note": "[surface] + DME → [Hf with 1 DME]. It starts from a rebuilt surface, 0.76 eV below the prepared one in r²SCAN+rVV10, in which the Hf atom has already come out onto the surface, 3.2 Å from its site, and has 5 Cl and 1 O as neighbours. Some O and Cl have also changed sites. With 1 DME, the Hf atom has moved 6.1 Å from its place in the rebuilt surface, and is already partly removed. DME is 1,2-dimethoxyethane. Its own record lists a doubt.", "r²SCAN+rVV10": -0.7, "HSE06-D3(BJ)": -0.5, "rev-vdW-DF2": -0.68, "ωB97M-V": -0.7}, {"member": "NH₃", "note": "[surface] + NH₃ → [Hf with 1 NH₃]. It starts from a rebuilt surface, 0.76 eV below the prepared one in r²SCAN+rVV10, in which the Hf atom has already come out onto the surface, 3.2 Å from its site, and has 5 Cl and 1 O as neighbours. Some O and Cl have also changed sites. Its own record lists a doubt.", "r²SCAN+rVV10": -1.0, "rev-vdW-DF2": -0.89, "ωB97M-V": -1.03}, {"member": "NMe₃", "note": "[surface] + NMe₃ → [Hf with 1 NMe₃]. It starts from a rebuilt surface, 0.76 eV below the prepared one in r²SCAN+rVV10, in which the Hf atom has already come out onto the surface, 3.2 Å from its site, and has 5 Cl and 1 O as neighbours. Some O and Cl have also changed sites. With 1 NMe₃, 1 of the surface's own O has changed site. That state's energy includes this, on which the methods can differ much. With 1 NMe₃, the Hf atom has moved 4.0 Å from its place in the rebuilt surface, and is already partly removed. NMe₃ is trimethylamine. Its own record lists a doubt.", "r²SCAN+rVV10": -0.64, "HSE06-D3(BJ)": -0.56, "rev-vdW-DF2": -0.58, "ωB97M-V": -0.61}, {"member": "N₂H₄", "note": "[surface] + N₂H₄ → [Hf with 1 N₂H₄]. It starts from a rebuilt surface, 0.76 eV below the prepared one in r²SCAN+rVV10, in which the Hf atom has already come out onto the surface, 3.2 Å from its site, and has 5 Cl and 1 O as neighbours. Some O and Cl have also changed sites. With 1 N₂H₄, 1 of the surface's own O has changed site. That state's energy includes this, on which the methods can differ much. With 1 N₂H₄, the Hf atom has moved 4.6 Å from its place in the rebuilt surface, and is already partly removed. Its own record lists a doubt.", "r²SCAN+rVV10": -1.18, "HSE06-D3(BJ)": -1.07, "rev-vdW-DF2": -1.12, "RPBE": -0.92, "ωB97M-V": -1.02}, {"member": "PEt₃", "note": "[surface] + PEt₃ → [Hf with 1 PEt₃]. It starts from a rebuilt surface, 0.76 eV below the prepared one in r²SCAN+rVV10, in which the Hf atom has already come out onto the surface, 3.2 Å from its site, and has 5 Cl and 1 O as neighbours. Some O and Cl have also changed sites. With 1 PEt₃, 1 of the surface's own O has changed site. That state's energy includes this, on which the methods can differ much. With 1 PEt₃, the Hf atom has moved 4.0 Å from its place in the rebuilt surface, and is already partly removed. PEt₃ is triethylphosphine. Its own record lists a doubt.", "r²SCAN+rVV10": -1.0, "HSE06-D3(BJ)": -1.08, "rev-vdW-DF2": -0.91, "RPBE": -0.35, "ωB97M-V": -0.91}, {"member": "PF₃", "note": "One of its states wasn't found as a sound minimum, though it may have one."}, {"member": "PMe₃", "note": "One of its states wasn't found as a sound minimum, though it may have one."}, {"member": "SMe₂", "note": "One of its states wasn't found as a sound minimum, though it may have one."}, {"member": "THF", "note": "[surface] + THF → [Hf with 1 THF]. It starts from a rebuilt surface, 0.76 eV below the prepared one in r²SCAN+rVV10, in which the Hf atom has already come out onto the surface, 3.2 Å from its site, and has 5 Cl and 1 O as neighbours. Some O and Cl have also changed sites. With 1 THF, 1 of the surface's own O has changed site. That state's energy includes this, on which the methods can differ much. With 1 THF, the Hf atom has moved 4.0 Å from its place in the rebuilt surface, and is already partly removed. THF is tetrahydrofuran. Its own record lists a doubt.", "r²SCAN+rVV10": -0.81, "HSE06-D3(BJ)": -0.68, "rev-vdW-DF2": -0.73, "ωB97M-V": -0.75}, {"member": "TMEDA", "note": "[surface] + TMEDA → [Hf with 1 TMEDA]. It starts from a rebuilt surface, 0.76 eV below the prepared one in r²SCAN+rVV10, in which the Hf atom has already come out onto the surface, 3.2 Å from its site, and has 5 Cl and 1 O as neighbours. Some O and Cl have also changed sites. With 1 TMEDA, 1 of the surface's own O has changed site. That state's energy includes this, on which the methods can differ much. With 1 TMEDA, the Hf atom has moved 5.8 Å from its place in the rebuilt surface, and is already partly removed. TMEDA is tetramethylethylenediamine. Its own record lists a doubt.", "r²SCAN+rVV10": -1.12, "HSE06-D3(BJ)": -1.05, "rev-vdW-DF2": -1.08, "ωB97M-V": -1.18}, {"member": "dmpe", "note": "[surface] + dmpe → [Hf with 1 dmpe]. It starts from a rebuilt surface, 0.76 eV below the prepared one in r²SCAN+rVV10, in which the Hf atom has already come out onto the surface, 3.2 Å from its site, and has 5 Cl and 1 O as neighbours. Some O and Cl have also changed sites. With 1 dmpe, 1 of the surface's own Cl has gone to a new site, and that state's energy includes this, on which the methods can differ much. dmpe is 1,2-bis(dimethylphosphino)ethane. Its own record lists a doubt.", "r²SCAN+rVV10": -1.57, "HSE06-D3(BJ)": -1.77, "rev-vdW-DF2": -1.3, "ωB97M-V": -1.77}, {"member": "en", "note": "[surface] + en → [Hf with 1 en]. It starts from a rebuilt surface, 0.76 eV below the prepared one in r²SCAN+rVV10, in which the Hf atom has already come out onto the surface, 3.2 Å from its site, and has 5 Cl and 1 O as neighbours. Some O and Cl have also changed sites. With 1 en, 1 of the surface's own Cl has gone to a new site, and that state's energy includes this, on which the methods can differ much. en is ethylenediamine. Its own record lists a doubt.", "r²SCAN+rVV10": -1.79, "HSE06-D3(BJ)": -1.7, "rev-vdW-DF2": -1.54, "RPBE": -0.03, "ωB97M-V": -1.97}, {"member": "py", "note": "[surface] + pyridine → [Hf with 1 py]. It starts from a rebuilt surface, 0.76 eV below the prepared one in r²SCAN+rVV10, in which the Hf atom has already come out onto the surface, 3.2 Å from its site, and has 5 Cl and 1 O as neighbours. Some O and Cl have also changed sites. With 1 py, 1 of the surface's own O has changed site. That state's energy includes this, on which the methods can differ much. With 1 py, the Hf atom has moved 4.0 Å from its place in the rebuilt surface, and is already partly removed. py is pyridine. Its own record lists a doubt.", "r²SCAN+rVV10": -0.93, "HSE06-D3(BJ)": -0.9, "rev-vdW-DF2": -0.89, "RPBE": -0.47, "ωB97M-V": -0.89}]}, {"quantity": "the energy for the atom to leave with its ligands, in eV", "methods_and_checks": ["A model of a step in thermal atomic layer etching. Materials and reagents are varied systematically, so this pair needn't be a known or workable etch. Each value is the energy of its equation's right side less the left, so a large positive one is a very unfavourable step. What isn't in square brackets is a gas. Each gas is the one written molecule, though some would condense or form dimers, as those of Al and Ga do strongly. Plane-wave PAW DFT, with no zero-point terms. Learned potentials proposed the structures, r²SCAN+rVV10 converged them, and any other method is a single point on those. RPBE has no dispersion term, so can put a state that dispersion binds, as it does a large adsorbed molecule, far too high. This sort of step hasn't been checked against measurements on surfaces. With two or more ligands on the atom, one search alone can miss a far lower form. "], "members": [{"member": "CH₃CN", "note": "[Hf with 1 CH₃CN] → [vacancy] + HfCl₄(CH₃CN). It starts from a rebuilt surface, 0.76 eV below the prepared one in r²SCAN+rVV10, in which the Hf atom has already come out onto the surface, 3.2 Å from its site, and has 5 Cl and 1 O as neighbours. Some O and Cl have also changed sites. Around the vacancy, 1 of the surface's own O has changed site. That state's energy includes this, on which the methods can differ much. Its own record lists a doubt.", "r²SCAN+rVV10": 2.16, "HSE06-D3(BJ)": 2.42, "RPBE": -0.4, "ωB97M-V": 2.44}, {"member": "CNCH₃", "note": "[Hf with 1 CNCH₃] → [vacancy] + HfCl₄(CNCH₃). It starts from a rebuilt surface, 0.76 eV below the prepared one in r²SCAN+rVV10, in which the Hf atom has already come out onto the surface, 3.2 Å from its site, and has 5 Cl and 1 O as neighbours. Some O and Cl have also changed sites. Around the vacancy, 1 of the surface's own O has changed site. That state's energy includes this, on which the methods can differ much. Its own record lists a doubt.", "r²SCAN+rVV10": 2.12, "HSE06-D3(BJ)": 2.36, "rev-vdW-DF2": 1.72, "ωB97M-V": 2.38}, {"member": "CO", "note": "[Hf with 1 CO] → [vacancy] + HfCl₄(CO). It starts from a rebuilt surface, 0.76 eV below the prepared one in r²SCAN+rVV10, in which the Hf atom has already come out onto the surface, 3.2 Å from its site, and has 5 Cl and 1 O as neighbours. Some O and Cl have also changed sites. Around the vacancy, 1 of the surface's own O has changed site. That state's energy includes this, on which the methods can differ much. Its own record lists a doubt.", "r²SCAN+rVV10": 1.99, "HSE06-D3(BJ)": 2.26, "rev-vdW-DF2": 1.61, "ωB97M-V": 2.2}, {"member": "DME", "note": "[Hf with 1 DME] → [vacancy] + HfCl₄(DME). It starts from a rebuilt surface, 0.76 eV below the prepared one in r²SCAN+rVV10, in which the Hf atom has already come out onto the surface, 3.2 Å from its site, and has 5 Cl and 1 O as neighbours. Some O and Cl have also changed sites. With 1 DME, the Hf atom has moved 6.1 Å from its place in the rebuilt surface, and is already partly removed. Around the vacancy, 1 of the surface's own O has changed site. That state's energy includes this, on which the methods can differ much. Its own record lists a doubt.", "r²SCAN+rVV10": 1.58, "HSE06-D3(BJ)": 1.8, "rev-vdW-DF2": 1.36, "RPBE": 0.09, "ωB97M-V": 1.72}, {"member": "NH₃", "note": "[Hf with 1 NH₃] → [vacancy] + HfCl₄(NH₃). It starts from a rebuilt surface, 0.76 eV below the prepared one in r²SCAN+rVV10, in which the Hf atom has already come out onto the surface, 3.2 Å from its site, and has 5 Cl and 1 O as neighbours. Some O and Cl have also changed sites. Around the vacancy, 1 of the surface's own O has changed site. That state's energy includes this, on which the methods can differ much. Its own record lists a doubt.", "r²SCAN+rVV10": 2.2, "HSE06-D3(BJ)": 2.47, "rev-vdW-DF2": 1.8, "ωB97M-V": 2.46}, {"member": "NMe₃", "note": "[Hf with 1 NMe₃] → [vacancy] + HfCl₄(NMe₃). It starts from a rebuilt surface, 0.76 eV below the prepared one in r²SCAN+rVV10, in which the Hf atom has already come out onto the surface, 3.2 Å from its site, and has 5 Cl and 1 O as neighbours. Some O and Cl have also changed sites. With 1 NMe₃, 1 of the surface's own O has changed site. That state's energy includes this, on which the methods can differ much. With 1 NMe₃, the Hf atom has moved 4.0 Å from its place in the rebuilt surface, and is already partly removed. Around the vacancy, 1 of the surface's own O has changed site. That state's energy includes this, on which the methods can differ much. Its own record lists a doubt.", "r²SCAN+rVV10": 1.83, "HSE06-D3(BJ)": 2.05, "rev-vdW-DF2": 1.49, "ωB97M-V": 1.97}, {"member": "N₂H₄", "note": "[Hf with 1 N₂H₄] → [vacancy] + HfCl₄(N₂H₄). It starts from a rebuilt surface, 0.76 eV below the prepared one in r²SCAN+rVV10, in which the Hf atom has already come out onto the surface, 3.2 Å from its site, and has 5 Cl and 1 O as neighbours. Some O and Cl have also changed sites. With 1 N₂H₄, 1 of the surface's own O has changed site. That state's energy includes this, on which the methods can differ much. With 1 N₂H₄, the Hf atom has moved 4.6 Å from its place in the rebuilt surface, and is already partly removed. Around the vacancy, 1 of the surface's own O has changed site. That state's energy includes this, on which the methods can differ much. Its own record lists a doubt.", "r²SCAN+rVV10": 2.31, "HSE06-D3(BJ)": 2.53, "rev-vdW-DF2": 1.97, "ωB97M-V": 2.41}, {"member": "PEt₃", "note": "[Hf with 1 PEt₃] → [vacancy] + HfCl₄(PEt₃). It starts from a rebuilt surface, 0.76 eV below the prepared one in r²SCAN+rVV10, in which the Hf atom has already come out onto the surface, 3.2 Å from its site, and has 5 Cl and 1 O as neighbours. Some O and Cl have also changed sites. With 1 PEt₃, 1 of the surface's own O has changed site. That state's energy includes this, on which the methods can differ much. With 1 PEt₃, the Hf atom has moved 4.0 Å from its place in the rebuilt surface, and is already partly removed. Around the vacancy, 1 of the surface's own O has changed site. That state's energy includes this, on which the methods can differ much. Its own record lists a doubt.", "r²SCAN+rVV10": 2.13, "HSE06-D3(BJ)": 2.4, "rev-vdW-DF2": 1.76, "RPBE": -0.1, "ωB97M-V": 2.29}, {"member": "PF₃", "note": "One of its states wasn't found as a sound minimum, though it may have one."}, {"member": "PMe₃", "note": "One of its states wasn't found as a sound minimum, though it may have one."}, {"member": "SMe₂", "note": "One of its states wasn't found as a sound minimum, though it may have one."}, {"member": "THF", "note": "[Hf with 1 THF] → [vacancy] + HfCl₄(THF). It starts from a rebuilt surface, 0.76 eV below the prepared one in r²SCAN+rVV10, in which the Hf atom has already come out onto the surface, 3.2 Å from its site, and has 5 Cl and 1 O as neighbours. Some O and Cl have also changed sites. With 1 THF, 1 of the surface's own O has changed site. That state's energy includes this, on which the methods can differ much. With 1 THF, the Hf atom has moved 4.0 Å from its place in the rebuilt surface, and is already partly removed. Around the vacancy, 1 of the surface's own O has changed site. That state's energy includes this, on which the methods can differ much. Its own record lists a doubt.", "r²SCAN+rVV10": 2.08, "HSE06-D3(BJ)": 2.3, "rev-vdW-DF2": 1.73, "RPBE": 0.03, "ωB97M-V": 2.23}, {"member": "TMEDA", "note": "[Hf with 1 TMEDA] → [vacancy] + HfCl₄(TMEDA). It starts from a rebuilt surface, 0.76 eV below the prepared one in r²SCAN+rVV10, in which the Hf atom has already come out onto the surface, 3.2 Å from its site, and has 5 Cl and 1 O as neighbours. Some O and Cl have also changed sites. With 1 TMEDA, 1 of the surface's own O has changed site. That state's energy includes this, on which the methods can differ much. With 1 TMEDA, the Hf atom has moved 5.8 Å from its place in the rebuilt surface, and is already partly removed. Around the vacancy, 1 of the surface's own O has changed site. That state's energy includes this, on which the methods can differ much. Its own record lists a doubt.", "r²SCAN+rVV10": 1.52, "HSE06-D3(BJ)": 1.79, "rev-vdW-DF2": 1.3, "ωB97M-V": 1.66}, {"member": "dmpe", "note": "[Hf with 1 dmpe] → [vacancy] + HfCl₄(dmpe). It starts from a rebuilt surface, 0.76 eV below the prepared one in r²SCAN+rVV10, in which the Hf atom has already come out onto the surface, 3.2 Å from its site, and has 5 Cl and 1 O as neighbours. Some O and Cl have also changed sites. With 1 dmpe, 1 of the surface's own Cl has gone to a new site, and that state's energy includes this, on which the methods can differ much. Around the vacancy, 1 of the surface's own O has changed site. That state's energy includes this, on which the methods can differ much. Its own record lists a doubt.", "r²SCAN+rVV10": 1.84, "HSE06-D3(BJ)": 2.19, "rev-vdW-DF2": 1.38, "ωB97M-V": 2.29}, {"member": "en", "note": "[Hf with 1 en] → [vacancy] + HfCl₄(en). It starts from a rebuilt surface, 0.76 eV below the prepared one in r²SCAN+rVV10, in which the Hf atom has already come out onto the surface, 3.2 Å from its site, and has 5 Cl and 1 O as neighbours. Some O and Cl have also changed sites. With 1 en, 1 of the surface's own Cl has gone to a new site, and that state's energy includes this, on which the methods can differ much. Around the vacancy, 1 of the surface's own O has changed site. That state's energy includes this, on which the methods can differ much. Its own record lists a doubt.", "r²SCAN+rVV10": 1.94, "HSE06-D3(BJ)": 2.17, "rev-vdW-DF2": 1.49, "ωB97M-V": 2.29}, {"member": "py", "note": "[Hf with 1 py] → [vacancy] + HfCl₄(py). It starts from a rebuilt surface, 0.76 eV below the prepared one in r²SCAN+rVV10, in which the Hf atom has already come out onto the surface, 3.2 Å from its site, and has 5 Cl and 1 O as neighbours. Some O and Cl have also changed sites. With 1 py, 1 of the surface's own O has changed site. That state's energy includes this, on which the methods can differ much. With 1 py, the Hf atom has moved 4.0 Å from its place in the rebuilt surface, and is already partly removed. Around the vacancy, 1 of the surface's own O has changed site. That state's energy includes this, on which the methods can differ much. Its own record lists a doubt.", "r²SCAN+rVV10": 2.17, "HSE06-D3(BJ)": 2.41, "rev-vdW-DF2": 1.81, "RPBE": 0.0, "ωB97M-V": 2.33}]}, {"quantity": "the energy of the whole removal from this site, in eV", "methods_and_checks": ["A model of a step in thermal atomic layer etching. Materials and reagents are varied systematically, so this pair needn't be a known or workable etch. Each value is the energy of its equation's right side less the left, so a large positive one is a very unfavourable step. What isn't in square brackets is a gas. Each gas is the one written molecule, though some would condense or form dimers, as those of Al and Ga do strongly. Plane-wave PAW DFT, with no zero-point terms. Learned potentials proposed the structures, r²SCAN+rVV10 converged them, and any other method is a single point on those. RPBE has no dispersion term, so can put a state that dispersion binds, as it does a large adsorbed molecule, far too high. This sort of step hasn't been checked against measurements on surfaces. With two or more ligands on the atom, one search alone can miss a far lower form. "], "members": [{"member": "CH₃CN", "note": "[surface] + CH₃CN → [vacancy] + HfCl₄(CH₃CN). It starts from a rebuilt surface, 0.76 eV below the prepared one in r²SCAN+rVV10, in which the Hf atom has already come out onto the surface, 3.2 Å from its site, and has 5 Cl and 1 O as neighbours. Some O and Cl have also changed sites. Around the vacancy, 1 of the surface's own O has changed site. That state's energy includes this, on which the methods can differ much. Its own record lists a doubt.", "r²SCAN+rVV10": 1.51, "HSE06-D3(BJ)": 1.79, "rev-vdW-DF2": 1.18, "ωB97M-V": 1.76}, {"member": "CNCH₃", "note": "[surface] + CNCH₃ → [vacancy] + HfCl₄(CNCH₃). It starts from a rebuilt surface, 0.76 eV below the prepared one in r²SCAN+rVV10, in which the Hf atom has already come out onto the surface, 3.2 Å from its site, and has 5 Cl and 1 O as neighbours. Some O and Cl have also changed sites. Around the vacancy, 1 of the surface's own O has changed site. That state's energy includes this, on which the methods can differ much. Its own record lists a doubt.", "r²SCAN+rVV10": 1.42, "HSE06-D3(BJ)": 1.69, "rev-vdW-DF2": 1.07, "ωB97M-V": 1.72}, {"member": "CO", "note": "[surface] + CO → [vacancy] + HfCl₄(CO). It starts from a rebuilt surface, 0.76 eV below the prepared one in r²SCAN+rVV10, in which the Hf atom has already come out onto the surface, 3.2 Å from its site, and has 5 Cl and 1 O as neighbours. Some O and Cl have also changed sites. Around the vacancy, 1 of the surface's own O has changed site. That state's energy includes this, on which the methods can differ much. Its own record lists a doubt.", "r²SCAN+rVV10": 1.94, "HSE06-D3(BJ)": 2.23, "rev-vdW-DF2": 1.57, "RPBE": -0.03, "ωB97M-V": 2.28}, {"member": "DME", "note": "[surface] + DME → [vacancy] + HfCl₄(DME). It starts from a rebuilt surface, 0.76 eV below the prepared one in r²SCAN+rVV10, in which the Hf atom has already come out onto the surface, 3.2 Å from its site, and has 5 Cl and 1 O as neighbours. Some O and Cl have also changed sites. Around the vacancy, 1 of the surface's own O has changed site. That state's energy includes this, on which the methods can differ much. Its own record lists a doubt.", "r²SCAN+rVV10": 0.88, "HSE06-D3(BJ)": 1.3, "rev-vdW-DF2": 0.69, "ωB97M-V": 1.02}, {"member": "NH₃", "note": "[surface] + NH₃ → [vacancy] + HfCl₄(NH₃). It starts from a rebuilt surface, 0.76 eV below the prepared one in r²SCAN+rVV10, in which the Hf atom has already come out onto the surface, 3.2 Å from its site, and has 5 Cl and 1 O as neighbours. Some O and Cl have also changed sites. Around the vacancy, 1 of the surface's own O has changed site. That state's energy includes this, on which the methods can differ much. Its own record lists a doubt.", "r²SCAN+rVV10": 1.2, "HSE06-D3(BJ)": 1.5, "rev-vdW-DF2": 0.91, "ωB97M-V": 1.43}, {"member": "NMe₃", "note": "[surface] + NMe₃ → [vacancy] + HfCl₄(NMe₃). It starts from a rebuilt surface, 0.76 eV below the prepared one in r²SCAN+rVV10, in which the Hf atom has already come out onto the surface, 3.2 Å from its site, and has 5 Cl and 1 O as neighbours. Some O and Cl have also changed sites. Around the vacancy, 1 of the surface's own O has changed site. That state's energy includes this, on which the methods can differ much. Its own record lists a doubt.", "r²SCAN+rVV10": 1.18, "HSE06-D3(BJ)": 1.49, "rev-vdW-DF2": 0.91, "ωB97M-V": 1.36}, {"member": "N₂H₄", "note": "[surface] + N₂H₄ → [vacancy] + HfCl₄(N₂H₄). It starts from a rebuilt surface, 0.76 eV below the prepared one in r²SCAN+rVV10, in which the Hf atom has already come out onto the surface, 3.2 Å from its site, and has 5 Cl and 1 O as neighbours. Some O and Cl have also changed sites. Around the vacancy, 1 of the surface's own O has changed site. That state's energy includes this, on which the methods can differ much. Its own record lists a doubt.", "r²SCAN+rVV10": 1.12, "HSE06-D3(BJ)": 1.46, "rev-vdW-DF2": 0.85, "RPBE": -0.6, "ωB97M-V": 1.39}, {"member": "PEt₃", "note": "[surface] + PEt₃ → [vacancy] + HfCl₄(PEt₃). It starts from a rebuilt surface, 0.76 eV below the prepared one in r²SCAN+rVV10, in which the Hf atom has already come out onto the surface, 3.2 Å from its site, and has 5 Cl and 1 O as neighbours. Some O and Cl have also changed sites. Around the vacancy, 1 of the surface's own O has changed site. That state's energy includes this, on which the methods can differ much. Its own record lists a doubt.", "r²SCAN+rVV10": 1.13, "HSE06-D3(BJ)": 1.33, "rev-vdW-DF2": 0.85, "ωB97M-V": 1.38}, {"member": "PF₃", "note": "[surface] + PF₃ → [vacancy] + HfCl₄(PF₃). It starts from a rebuilt surface, 0.76 eV below the prepared one in r²SCAN+rVV10, in which the Hf atom has already come out onto the surface, 3.2 Å from its site, and has 5 Cl and 1 O as neighbours. Some O and Cl have also changed sites. Around the vacancy, 1 of the surface's own O has changed site. That state's energy includes this, on which the methods can differ much. Its own record lists a doubt.", "r²SCAN+rVV10": 1.94, "HSE06-D3(BJ)": 2.23, "rev-vdW-DF2": 1.67, "ωB97M-V": 2.3}, {"member": "PMe₃", "note": "[surface] + PMe₃ → [vacancy] + HfCl₄(PMe₃). It starts from a rebuilt surface, 0.76 eV below the prepared one in r²SCAN+rVV10, in which the Hf atom has already come out onto the surface, 3.2 Å from its site, and has 5 Cl and 1 O as neighbours. Some O and Cl have also changed sites. Around the vacancy, 1 of the surface's own O has changed site. That state's energy includes this, on which the methods can differ much. Its own record lists a doubt.", "r²SCAN+rVV10": 1.17, "HSE06-D3(BJ)": 1.38, "rev-vdW-DF2": 0.88, "ωB97M-V": 1.43}, {"member": "SMe₂", "note": "[surface] + SMe₂ → [vacancy] + HfCl₄(SMe₂). It starts from a rebuilt surface, 0.76 eV below the prepared one in r²SCAN+rVV10, in which the Hf atom has already come out onto the surface, 3.2 Å from its site, and has 5 Cl and 1 O as neighbours. Some O and Cl have also changed sites. Around the vacancy, 1 of the surface's own O has changed site. That state's energy includes this, on which the methods can differ much. Its own record lists a doubt.", "r²SCAN+rVV10": 1.43, "HSE06-D3(BJ)": 1.69, "rev-vdW-DF2": 1.11, "ωB97M-V": 1.69}, {"member": "THF", "note": "[surface] + THF → [vacancy] + HfCl₄(THF). It starts from a rebuilt surface, 0.76 eV below the prepared one in r²SCAN+rVV10, in which the Hf atom has already come out onto the surface, 3.2 Å from its site, and has 5 Cl and 1 O as neighbours. Some O and Cl have also changed sites. Around the vacancy, 1 of the surface's own O has changed site. That state's energy includes this, on which the methods can differ much. Its own record lists a doubt.", "r²SCAN+rVV10": 1.28, "HSE06-D3(BJ)": 1.62, "rev-vdW-DF2": 1.0, "RPBE": -0.3, "ωB97M-V": 1.48}, {"member": "TMEDA", "note": "[surface] + TMEDA → [vacancy] + HfCl₄(TMEDA). It starts from a rebuilt surface, 0.76 eV below the prepared one in r²SCAN+rVV10, in which the Hf atom has already come out onto the surface, 3.2 Å from its site, and has 5 Cl and 1 O as neighbours. Some O and Cl have also changed sites. Around the vacancy, 1 of the surface's own O has changed site. That state's energy includes this, on which the methods can differ much. Its own record lists a doubt.", "r²SCAN+rVV10": 0.4, "HSE06-D3(BJ)": 0.74, "rev-vdW-DF2": 0.22, "ωB97M-V": 0.48}, {"member": "dmpe", "note": "[surface] + dmpe → [vacancy] + HfCl₄(dmpe). It starts from a rebuilt surface, 0.76 eV below the prepared one in r²SCAN+rVV10, in which the Hf atom has already come out onto the surface, 3.2 Å from its site, and has 5 Cl and 1 O as neighbours. Some O and Cl have also changed sites. Around the vacancy, 1 of the surface's own O has changed site. That state's energy includes this, on which the methods can differ much. Its own record lists a doubt.", "HSE06-D3(BJ)": 0.43, "rev-vdW-DF2": 0.08}, {"member": "en", "note": "[surface] + en → [vacancy] + HfCl₄(en). It starts from a rebuilt surface, 0.76 eV below the prepared one in r²SCAN+rVV10, in which the Hf atom has already come out onto the surface, 3.2 Å from its site, and has 5 Cl and 1 O as neighbours. Some O and Cl have also changed sites. Around the vacancy, 1 of the surface's own O has changed site. That state's energy includes this, on which the methods can differ much. Its own record lists a doubt.", "HSE06-D3(BJ)": 0.48, "rev-vdW-DF2": -0.05, "RPBE": -1.19}, {"member": "py", "note": "[surface] + pyridine → [vacancy] + HfCl₄(py). It starts from a rebuilt surface, 0.76 eV below the prepared one in r²SCAN+rVV10, in which the Hf atom has already come out onto the surface, 3.2 Å from its site, and has 5 Cl and 1 O as neighbours. Some O and Cl have also changed sites. Around the vacancy, 1 of the surface's own O has changed site. That state's energy includes this, on which the methods can differ much. Its own record lists a doubt.", "r²SCAN+rVV10": 1.23, "HSE06-D3(BJ)": 1.51, "rev-vdW-DF2": 0.92, "ωB97M-V": 1.44}]}]}